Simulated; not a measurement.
{"property": "nucleation of a metal on a surface: a small cluster, flat against heaped", "metal": "Cu", "atoms": 4, "substrate": "bare α-Al₂O₃(0001)", "series": ["Cu clusters on bare α-Al₂O₃(0001), by the number of atoms", "Clusters of 4 atoms on bare α-Al₂O₃(0001), by the metal", "Clusters of 4 Cu atoms, by the substrate"], "slab": "The slab was cut from the bulk crystal, with 4 Al–O₃–Al layers, of which the lowest is held. Its back is bare and relaxed. Its cell has 140 atoms.", "method": "Plane-wave PAW DFT, with a dipole correction, a 2×2 k-mesh and 0.03 eV of Gaussian smearing, from which the energies are extrapolated to none. r²SCAN+rVV10 (cutoff 570 eV) chose the structures. PBEsol (510 eV) and rev-vdW-DF2 (510 eV) relaxed those again wherever they give a value, with no wider search. All are on r²SCAN+rVV10's lattice. HSE06+D3(BJ) (510 eV) gives single points on r²SCAN+rVV10's structures. In the DFT code each final energy had a search for lower electronic states with collinear spins, which doesn't try every magnetic order. There is no spin–orbit, zero-point or thermal term, and no vibrations were calculated. The free atom is in each method's lowest state, which needn't be the real atom's.", "search": "The learned potentials PET-MAD-S v1.6.0 and PET-OMat-S v1.0.0 (with D3) and a third one relaxed 450 random, grown and altered starts, and any that split or came within 4.3 Å of its periodic image was dropped. r²SCAN+rVV10 at 450 eV on a 1×1 k-mesh shifted off Γ began to relax 17 of their low structures, and went on with 8, of which 4 had the full settings. A potential also chose some of the relaxations' steps, but every structure here ends on DFT's own forces (at most 0.06 eV/Å, or 0.08 in the other relaxed methods).", "definitions": "A cluster is heaped if an atom sits on top of others, or stands over 1.2 Å above one and clearly further from the slab, so an upright one counts. Any other is called flat, and can be tilted, puckered or even three-dimensional. Either may be a saddle. One under which a bond of the slab has parted counts apart, as reacted. Reactions, alloying and defects weren't searched for. But for their difference, the energies are of the lower of flat and heaped, and a positive binding is a gain.", "known_errors": "This method missed our own marks against measurements. In r²SCAN+rVV10, dimers' binding on metals had a median error of 47% (0.09 eV; always guessing the measured median gives 34%), too strong in 6 of 14, with the right sign in 10 of 11 changes over 0.1 eV. Lone atoms' binding, nearly all on metals, had a median error of 26% (0.53 eV; always guessing the measured median gives 15%), too strong in 21 of 26, with the right sign in 48 of 62 changes over 0.1 eV. Whether the flat cluster of six is the lower gave the observed wetting in 50 of 59 pairs, and wrongly said 'wets' in 9 and 'does not wet' in 0, while guessing that metals alone are wetted gets 50. No nitride, silica or passivated face was among these. A search of twice the effort from another seed, on 25 random pairs of this sort, ended over 0.1 eV lower for 8 of 129 structures and as much higher for 1 (by at most 1.2 eV, or 11% of that one's binding against free atoms). It found 6 forms that the first hadn't, and missed 3. With a denser mesh (and a metal one layer thicker) or a wider sheet, the binding per atom of 12 clusters of four against free atoms moved by at most 0.09 eV (2%). Heaped less flat moved by at most 0.11 eV (10% of its mean size), but for one case whose new search missed the lowest heap, by 2.0 eV.", "note": "Its flat form's atoms differ in height by 1.4 Å, so that form isn't a level layer.", "energies_eV": {"heaped less flat, for the whole cluster (positive if flat is lower)": {"r²SCAN+rVV10": 0.51, "PBEsol": 0.58, "rev-vdW-DF2": 0.4, "HSE06+D3(BJ)": 0.47}, "binding per atom, against lone adatoms": {"r²SCAN+rVV10": 1.24, "PBEsol": 1.41, "rev-vdW-DF2": 1.26, "HSE06+D3(BJ)": 1.21}, "binding of the last atom, against a lone adatom": {"r²SCAN+rVV10": 1.85, "PBEsol": 2.08, "rev-vdW-DF2": 1.81}, "energy per atom over the bulk metal": {"r²SCAN+rVV10": 1.49, "PBEsol": 1.47, "rev-vdW-DF2": 1.27}, "binding per atom, against free atoms": {"r²SCAN+rVV10": 2.64, "PBEsol": 2.61, "rev-vdW-DF2": 2.33, "HSE06+D3(BJ)": 2.28}, "binding against two clusters, of 2 and 2 atoms": {"r²SCAN+rVV10": 1.1, "PBEsol": 1.1, "rev-vdW-DF2": 0.84, "HSE06+D3(BJ)": 0.62}}, "agreement_on_the_sign": {"heaped less flat, for the whole cluster (positive if flat is lower)": "all 4 methods agree", "binding per atom, against lone adatoms": "all 4 methods agree"}, "structures_in_r²SCAN+rVV10": {"surface_cell_ang": [[12.58, 0.0], [-6.29, 10.89]], "flat": {"shape": "three-dimensional", "raised_atoms": 0, "distances_between_neighbours_ang": [2.33, 2.34, 2.35, 2.38, 2.49, 3.05], "each_atom's_nearest_in_the_slab_ang": ["Al 2.47", "O 2.13, O 2.24, O 2.26", "O 2.10", "Al 2.48"], "heights_over_the_clean_slab's_highest_atom_but_H_ang": [2.79, 1.42, 1.55, 2.75], "largest_move_of_a_slab_atom_but_H_ang": 0.45, "bader_charge_e": -0.01, "atoms'_Hirshfeld_moments_muB": [0.0, 0.0, 0.0, 0.0], "moment_of_the_cell_muB": 0.0, "highest_filled_and_lowest_empty_level_on_the_mesh_from_the_vacuum_eV": [-4.35, -2.85], "binding_within_the_cluster_lifted_off_and_frozen_eV": 6.06, "binding_of_that_frozen_cluster_to_the_slab_eV": 4.52, "distance_to_its_periodic_image_ang": 9.7, "atoms_from_its_middle_ang": ["Cu -1.47 0.37 0.66", "Cu -0.32 -1.16 -0.71", "Cu 0.32 1.25 -0.58", "Cu 1.47 -0.46 0.62"], "nearest_slab_atoms_ang": ["O 0.15 2.57 -2.20", "O -0.68 0.04 -2.43", "O 1.01 -1.94 -2.33", "O -1.52 -2.35 -2.20", "Al -2.19 0.63 -1.69", "Al 2.29 -0.91 -1.68", "O 2.01 0.67 -2.35", "Al 0.52 1.10 -3.25", "Al -0.37 -1.44 -3.55", "Al 1.38 3.74 -2.58", "Al -1.28 -4.04 -2.21"]}, "heaped": {"shape": "planar", "raised_atoms": 1, "distances_between_neighbours_ang": [2.24, 2.33, 2.38, 2.44], "each_atom's_nearest_in_the_slab_ang": ["O 2.10, O 2.15, O 2.37", "Al 2.42", "O 2.11, Al 2.38", "O 4.00"], "heights_over_the_clean_slab's_highest_atom_but_H_ang": [1.47, 2.75, 1.73, 3.68], "largest_move_of_a_slab_atom_but_H_ang": 0.45, "bader_charge_e": -0.04, "atoms'_Hirshfeld_moments_muB": [0.0, 0.0, 0.0, 0.0], "moment_of_the_cell_muB": 0.0, "highest_filled_and_lowest_empty_level_on_the_mesh_from_the_vacuum_eV": [-4.51, -2.58], "binding_within_the_cluster_lifted_off_and_frozen_eV": 6.16, "binding_of_that_frozen_cluster_to_the_slab_eV": 3.9, "distance_to_its_periodic_image_ang": 9.1, "atoms_from_its_middle_ang": ["Cu 1.34 -0.76 -0.94", "Cu -0.37 0.42 0.34", "Cu -2.22 1.41 -0.67", "Cu 1.24 -1.07 1.27"], "nearest_slab_atoms_ang": ["O 1.32 0.56 -2.57", "O -3.09 2.13 -2.45", "O 0.44 -1.84 -2.57", "O 2.96 -1.43 -2.53", "Al -0.23 1.18 -1.96", "O -1.45 0.14 -2.69", "Al 1.58 -0.89 -3.81", "O -0.44 2.78 -2.61", "O -4.04 -0.28 -2.55", "Al 0.70 -3.50 -2.30", "Al -2.86 0.63 -3.75", "Al -1.96 3.23 -3.41", "Al 4.30 -0.38 -2.38", "Al -4.69 2.74 -2.51"]}}, "states_in_HSE06+D3(BJ)": {"flat": {"moment_of_the_cell_muB": 0.0, "highest_filled_and_lowest_empty_level_on_the_mesh_from_the_vacuum_eV": [-4.63, -2.38]}, "heaped": {"moment_of_the_cell_muB": 0.0, "highest_filled_and_lowest_empty_level_on_the_mesh_from_the_vacuum_eV": [-4.68, -2.19]}, "clean slab": {"band_edges_from_the_vacuum_on_a_3x3_mesh_through_Gamma_eV": [-7.36, -1.19]}, "D3's_part_of_heaped_less_flat_which_can_jump_with_coordination_eV": 0.14}, "lone_adatom": {"binding_against_the_free_atom_eV": {"r²SCAN+rVV10": 1.41, "PBEsol": 1.2, "rev-vdW-DF2": 1.07, "HSE06+D3(BJ)": 1.07}, "in_r²SCAN+rVV10": {"each_atom's_nearest_in_the_slab_ang": ["O 2.03, O 2.24"], "heights_over_the_clean_slab's_highest_atom_but_H_ang": [1.51], "largest_move_of_a_slab_atom_but_H_ang": 0.37, "bader_charge_e": 0.06, "atoms'_Hirshfeld_moments_muB": [0.6], "moment_of_the_cell_muB": 1.0, "highest_filled_and_lowest_empty_level_on_the_mesh_from_the_vacuum_eV": [-4.39, -2.95]}}, "free_atom's_unpaired_electrons": {"r²SCAN+rVV10": 1.0, "PBEsol": 1.0, "rev-vdW-DF2": 1.0, "HSE06+D3(BJ)": 1.0}, "bulk_metal_cohesive_energy_eV": {"r²SCAN+rVV10": 4.14, "PBEsol": 4.08, "rev-vdW-DF2": 3.6}, "clean_slab_in_r²SCAN+rVV10": {"band_edges_from_the_vacuum_on_a_3x3_mesh_through_Gamma_eV": [-6.64, -1.28]}, "other_runs": "Those of the lone adatom, the clean slab and the other references are in this pair's record of two atoms, and each smaller cluster's in its own.", "run_times": ["relaxations with a learned potential, and not DFT, 5 runs (144 atoms): 1 to 25 s each on one shared H100.", "search for a cluster's structures on the learned potential PET-MAD-S v1.6.0 (144 atoms): 1,266 s on 8 vCPUs (AMD EPYC).", "search for a cluster's structures on the learned potential PET-OMat-S v1.0.0 (144 atoms): 1,090 s on 8 vCPUs (AMD EPYC).", "r²SCAN+rVV10 points of a first look at a cluster, in the DFT code, 8 runs (144 atoms): 88 to 166 s each on 8 vCPUs (AMD EPYC, Intel Xeon).", "r²SCAN+rVV10 points of a first look at a cluster (first steps chosen on PET-MAD-S v1.6.0, corrected to them), in the DFT code, 4 runs (144 atoms): 105 to 139 s each on 8 vCPUs (AMD EPYC).", "r²SCAN+rVV10 points of a first look at a cluster (first steps chosen on PET-OMat-S v1.0.0, corrected to them), in the DFT code, 5 runs (144 atoms): 106 to 146 s each on 8 vCPUs (AMD EPYC, Intel Xeon).", "r²SCAN+rVV10 points that relax a cluster (first steps chosen on PET-OMat-S v1.0.0, corrected to them), in the DFT code, 5 runs (144 atoms): 38 to 176 s each on 8 vCPUs (AMD EPYC).", "r²SCAN+rVV10 points that relax a cluster, in the DFT code, 2 runs (144 atoms): 97 to 108 s each on 8 vCPUs (AMD EPYC, Intel Xeon).", "r²SCAN+rVV10 points that relax a cluster (first steps chosen on PET-MAD-S v1.6.0, corrected to them), in the DFT code (144 atoms): 85 s on 8 vCPUs (AMD EPYC).", "r²SCAN+rVV10 points that relax a cluster, with the search for lower states (first steps chosen on PET-OMat-S v1.0.0, corrected to them), in the DFT code, 3 runs (144 atoms): 375 to 403 s each on 16 vCPUs (AMD EPYC).", "r²SCAN+rVV10 points that relax a cluster, with the search for lower states, in the DFT code, 2 runs (144 atoms): 473 to 499 s each on 16 vCPUs (AMD EPYC).", "PBEsol points that relax a cluster, with the search for lower states (first steps chosen on PET-OMat-S v1.0.0, corrected to them), in the DFT code, 2 runs (144 atoms): 129 to 183 s each on 16 vCPUs (AMD EPYC).", "rev-vdW-DF2 points that relax a cluster, with the search for lower states (first steps chosen on PET-OMat-S v1.0.0, corrected to them), in the DFT code, 2 runs (144 atoms): 133 to 141 s each on 16 vCPUs (AMD EPYC).", "HSE06+D3(BJ) single point of a cluster on its slab, with the search for lower states, in the DFT code, 2 runs (144 atoms): 56 to 57 s each on one H200.", "r²SCAN+rVV10 single points of a cluster lifted off its slab, with the search for lower states, in the DFT code, 2 runs (4 atoms): 55 to 94 s each on 8 vCPUs (AMD EPYC)."]}